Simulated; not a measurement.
{"material": "Fm-3m PaAs(100) on F-43m LiAlSi(110)", "family": "metals on semiconductors and insulators", "design": {"substrate": "LiAlSi", "film": "PaAs", "fit": 1}, "method": "One abrupt interface between two stoichiometric slabs in vacuum, at 0 K, with the film strained to the substrate. Indices are on the axes of each space group's standard setting. Each crystal was relaxed beforehand in r²SCAN+rVV10 in VASP. The learned potential PET-MAD ranked its faces and endings, and with D3 chose the arrangement, and but for magnetic metals and some other magnets set the film's thinning and inner displacements and each slab's far face, which DFT holds as they are. r²SCAN+rVV10 in our DFT code (PAW, 480 eV, dipole correction) relaxed up to 6 Å on each side of the interface, and the same atoms of each slab alone, for up to three pairs of endings. The values are those of the pair with the highest work of separation less the cost of its two cuts, which is the potential's less what the bare slabs gain in DFT. Band edges are those of the unstrained bulk crystals in HSE06, plus any spin–orbit shift from r²SCAN in VASP, lined up by the atoms' potentials in each slab's middle, and followed to the interface along any field there.", "check_against_measurements": {"summary": "The barriers were compared with published measurements on 249 pairs, whatever face was measured and with a pair's two barriers related by its measured gap, and were 0.45 eV off for electrons and 0.53 for holes (root mean square), with the largest misses on wide gaps. Their differences between two substrates under one metal beat predicting none, though for electrons only narrowly without the gaps of over 5 eV, but those between two metals on one substrate didn't: they were 0.44 eV off against 0.38, though 70% of those measured at 0.2 eV or more had the right sign. The works were compared with those of 62 pairs, mostly from liquid drops on ceramics or glass and then raised by 28% (the median by which the solid metals' calculated surface energies exceed their liquids' measured surface tensions), and were 0.76 J/m² too high on average, most of all on nitrides, SiC and diamond, and their differences were worse than predicting none (1.04 against 0.54 J/m²). The dipole is unchecked. Where two metals' barriers were calculated to differ by 0.65 eV or more, the measured difference was typically a third of that, so a ranking of metals is the calculation's, and may not hold in real contacts. The 25 electron barriers that were calculated at 0.6 eV or less, with 1.5 eV or more for holes, were 0.5 eV too low on average. About a fifth of the library was added after this comparison: most of its magnets, ordered alloys and semimetals, every crystal of over 24 atoms, and those with Pr, Nd or a noble gas. Eleven electron barriers with those metals, seven of them Cr's, were then 0.77 eV off, or 0.43 without Cr on BN, which was 2.2 eV too low. Three more were stopped unfinished.", "properties": {"electron barrier": {"bar": "missed, with an error in a change of substrate of 0.63 eV, against a bar of 0.40 and 1.31 for predicting no change", "least_change_taken_as_resolved": "0.65 eV"}, "hole barrier": {"bar": "missed, with an error in a change of substrate of 0.80 eV, against a bar of 0.40 and 1.71 for predicting no change", "least_change_taken_as_resolved": "0.8 eV"}}, "failed": {"a barrier's change between two metals on one substrate": "an error of 0.44 eV, against a bar of 0.40 and 0.38 for predicting no change", "work of separation": "an error in a change of 1.04 J/m², against a bar of 0.45 and 0.54 for predicting no change"}}, "known_limit": "Against measurements of liquid metals on crystals with a gap, this method's works of separation did worse than predicting no change. They are those of ideal, clean faces, and can be many times the measured ones, above all on diamond, SiC and nitrides. Our DFT code often warns that a k-mesh, which is shifted off Γ, lacks the crystal's symmetry. For 107 bulk crystals with that warning, the HSE06 gaps were within 0.1 eV of VASP's. Its effect on the slabs is untested.", "warnings": ["Nothing tests how far the two crystals would react in time, or whether this interface could be grown. Other faces, endings or oxygen contents can give very different values."], "caution": "Some of these results are doubtful; see the notes after them.", "substrate": {"formula": "LiAlSi", "space_group": "F-43m", "lattice_lengths_A": [5.909, 5.909, 5.909], "face": "(110)", "cells_in_the_ending": 1, "outer_planes_before_relaxing": "LiAlSi, LiAlSi at 2.1 Å", "on_the_relaxed_bare_face": "each element's outermost atom lies at a depth of 0.0 Å for Li, 0.3 Å for Si and 0.8 Å for Al", "hse06_gap_eV": 0.46, "r2scan_rvv10_gap_without_spin_orbit_coupling_eV": 0.27, "spin_orbit_coupling_included": false, "bare_ionisation_energy_eV": 4.07, "bare_electron_affinity_eV": 3.6}, "film": {"formula": "PaAs", "space_group": "Fm-3m", "lattice_lengths_A": [5.767, 5.767, 5.767], "face": "(100)", "cells_in_the_ending": 1, "outer_planes_before_relaxing": "PaAs, PaAs at 2.9 Å", "on_the_relaxed_bare_face": "each element's outermost atom lies at a depth of 0.0 Å for As and 0.4 Å for Pa", "note": "The lattice lengths are the unstrained crystal's, and the bare levels the strained film's.", "bare_work_function_eV": 3.29}, "fit": "3 cells of PaAs(100) on 2 of LiAlSi(110), with [011] along [1-10], in 49.4 Å² and 90 atoms; the film is strained by +2.5% and −3.4% in the plane and +0.4% along its normal", "values": {"electron_barrier_eV": 0.23, "hole_barrier_eV": 0.23, "work_of_separation_J_per_m2": 1.62, "shortest_distance_across_A": 2.51, "interface_dipole_eV": -0.55}, "standard_errors": {"electron_barrier_eV": 0.2, "hole_barrier_eV": 0.2, "interface_dipole_eV": 0.2}, "definitions": {"electron_barrier_eV": "The substrate's conduction edge less the Fermi level.", "hole_barrier_eV": "The Fermi level less the substrate's valence edge.", "work_of_separation_J_per_m2": "The energy to part the interface into two relaxed slabs, with the film still strained.", "shortest_distance_across_A": "The shortest distance between an atom of the substrate and one of the film.", "interface_dipole_eV": "How far joining raises the film's levels against the substrate's, from where a common vacuum level puts them.", "standard_errors": "Rough allowances for tied endings, a field in a slab, charge in r²SCAN's bands or a semimetal's gap on the k-mesh. They aren't statistical, and leave out the method's own error."}, "search": ["the learned potential PET-MAD, with D3's dispersion, relaxed 32 placings, and has a work of separation of 1.66 J/m² for this one", "LiAlSi ends, before relaxing and in one cell of its face, in LiAlSi, LiAlSi at 2.1 Å", "PaAs ends, before relaxing and in one cell of its face, in PaAs, PaAs at 2.9 Å"], "other_endings": [], "bonding": "shortest distance across 2.51 Å (As–Li, the film's atom first); contacts within 1.17 times their covalent radii and 0.7 Å of both atoms' shortest: As–Li 2.0 per nm² at 2.51 Å, As–Al 2.0 per nm² at 2.60 Å, Pa–Si 6.1 per nm² at 2.82–3.17 Å, Pa–Al 4.1 per nm² at 3.31 Å, Pa–Li 4.1 per nm² at 3.35 Å", "structure": {"cell_A": [[4.178, 0.0, 0.0], [0.0, 11.818, 0.0], [0.0, 0.0, 46.08]], "symbols": "Li Al Si Li Al Si Li Al Si Li Al Si Li Al Si Li Al Si Li Al Si Li Al Si Li Al Si Li Al Si Li Al Si Li Al Si Li Al Si Li Al Si Li Al Si Li Al Si Li Al Si Li Al Si Li Al Si Li Al Si Li Al Si Li Al Si Pa As Pa As Pa As Pa As Pa As Pa As Pa As Pa As Pa As Pa As Pa As Pa As", "substrate_atoms": 66, "positions_from_the_learned_potential_A": [[0.0, 0.16, 6.77], [0.0, 3.34, 7.56], [2.09, 4.47, 7.02], [2.09, 2.92, 9.22], [2.09, 5.86, 9.12], [0.0, 1.43, 9.15], [0.0, 0.01, 11.26], [0.0, 2.97, 11.25], [2.09, 4.44, 11.27], [2.09, 2.95, 13.33], [2.09, 0.0, 13.33], [0.0, 1.48, 13.33], [4.18, 5.91, 15.42], [0.0, 2.95, 15.42], [2.09, 4.43, 15.42], [2.09, 2.95, 17.51], [2.09, 0.0, 17.51], [0.0, 1.48, 17.51], [0.0, 0.0, 19.6], [4.18, 2.95, 19.6], [2.09, 4.43, 19.6], [2.09, 2.95, 21.69], [2.09, 5.91, 21.69], [4.18, 1.48, 21.69], [4.18, 11.81, 23.78], [4.18, 2.95, 23.78], [2.09, 4.43, 23.73], [2.09, 2.92, 25.77], [2.09, 11.77, 25.91], [4.18, 1.45, 25.89], [4.18, 0.09, 28.06], [4.18, 3.11, 27.84], [2.09, 4.51, 27.74], [0.0, 6.07, 6.77], [0.0, 9.25, 7.56], [2.09, 10.38, 7.02], [2.09, 8.83, 9.22], [2.09, 11.77, 9.12], [0.0, 7.34, 9.15], [0.0, 5.91, 11.26], [0.0, 8.87, 11.25], [2.09, 10.35, 11.27], [2.09, 8.86, 13.33], [2.09, 5.91, 13.33], [0.0, 7.39, 13.33], [4.18, 11.82, 15.42], [0.0, 8.86, 15.42], [2.09, 10.34, 15.42], [2.09, 8.86, 17.51], [2.09, 5.91, 17.51], [0.0, 7.39, 17.51], [0.0, 5.91, 19.6], [4.18, 8.86, 19.6], [2.09, 10.34, 19.6], [2.09, 8.86, 21.69], [2.09, 11.82, 21.69], [4.18, 7.39, 21.69], [4.18, 5.91, 23.76], [0.0, 8.87, 23.77], [2.09, 10.35, 23.77], [2.09, 8.9, 25.91], [2.09, 5.96, 25.75], [4.18, 7.4, 25.82], [4.18, 6.08, 28.1], [4.18, 8.9, 27.92], [2.09, 10.35, 28.04], [4.16, 10.09, 38.93], [2.07, 0.24, 39.31], [2.07, 0.26, 36.3], [4.16, 10.11, 36.19], [4.17, 10.09, 33.41], [2.08, 0.27, 33.47], [2.09, 0.16, 30.65], [4.17, 10.09, 30.61], [4.16, 6.15, 38.93], [2.07, 8.12, 39.31], [2.07, 8.14, 36.3], [4.16, 6.17, 36.19], [4.17, 6.16, 33.37], [2.08, 8.12, 33.34], [2.08, 8.18, 30.39], [4.17, 6.16, 30.52], [4.16, 2.22, 38.93], [2.07, 4.18, 39.31], [2.07, 4.2, 36.3], [4.16, 2.23, 36.19], [4.17, 2.23, 33.29], [2.08, 4.19, 33.41], [2.09, 4.16, 30.51], [4.17, 2.09, 30.2]], "relaxed_positions_A": [[0.0, 0.16, 6.77], [0.0, 3.34, 7.56], [2.09, 4.47, 7.02], [2.09, 2.92, 9.22], [2.09, 5.86, 9.12], [0.0, 1.43, 9.15], [0.0, 0.01, 11.26], [0.0, 2.97, 11.25], [2.09, 4.44, 11.27], [2.09, 2.95, 13.33], [2.09, 0.0, 13.33], [0.0, 1.48, 13.33], [4.18, 5.91, 15.42], [0.0, 2.95, 15.42], [2.09, 4.43, 15.42], [2.09, 2.95, 17.51], [2.09, 0.0, 17.51], [0.0, 1.48, 17.51], [0.0, 0.0, 19.6], [4.18, 2.95, 19.6], [2.09, 4.43, 19.6], [2.09, 2.95, 21.69], [2.09, 5.91, 21.69], [4.18, 1.48, 21.69], [4.18, 11.83, 23.79], [4.18, 2.95, 23.79], [2.09, 4.42, 23.75], [2.09, 2.93, 25.81], [2.09, 11.78, 25.93], [4.18, 1.45, 25.93], [4.18, 0.06, 28.08], [4.18, 3.11, 27.88], [2.09, 4.51, 27.8], [0.0, 6.07, 6.77], [0.0, 9.25, 7.56], [2.09, 10.38, 7.02], [2.09, 8.83, 9.22], [2.09, 11.77, 9.12], [0.0, 7.34, 9.15], [0.0, 5.91, 11.26], [0.0, 8.87, 11.25], [2.09, 10.35, 11.27], [2.09, 8.86, 13.33], [2.09, 5.91, 13.33], [0.0, 7.39, 13.33], [4.18, 11.82, 15.42], [0.0, 8.86, 15.42], [2.09, 10.34, 15.42], [2.09, 8.86, 17.51], [2.09, 5.91, 17.51], [0.0, 7.39, 17.51], [0.0, 5.91, 19.6], [4.18, 8.86, 19.6], [2.09, 10.34, 19.6], [2.09, 8.86, 21.69], [2.09, 11.82, 21.69], [4.18, 7.39, 21.69], [4.18, 5.91, 23.76], [-0.0, 8.88, 23.77], [2.09, 10.35, 23.78], [2.09, 8.9, 25.89], [2.09, 5.96, 25.78], [4.18, 7.4, 25.84], [4.18, 6.05, 28.09], [4.18, 8.9, 27.94], [2.09, 10.34, 28.09], [4.18, 10.04, 39.02], [2.08, 0.19, 39.4], [2.09, 0.21, 36.39], [4.17, 10.06, 36.28], [4.18, 10.06, 33.49], [2.09, 0.22, 33.53], [2.09, 0.13, 30.7], [4.18, 10.06, 30.68], [4.18, 6.11, 39.02], [2.08, 8.07, 39.4], [2.09, 8.09, 36.39], [4.17, 6.12, 36.28], [4.18, 6.11, 33.46], [2.09, 8.08, 33.38], [2.09, 8.15, 30.39], [4.18, 6.12, 30.6], [4.18, 2.17, 39.02], [2.08, 4.13, 39.4], [2.09, 4.15, 36.39], [4.17, 2.19, 36.28], [4.18, 2.19, 33.38], [2.09, 4.15, 33.49], [2.09, 4.12, 30.59], [4.18, 2.08, 30.26]], "largest_force_eV_per_A": 0.026}, "notes_on_the_results": {"warnings": ["The Fermi level has reached r²SCAN's own valence band, whose carriers hold it back, so the barriers are less sure. The edges are read just behind the relaxed atoms."]}, "run_times": ["structure search with the learned potential PET-MAD and D3 (90 atoms): 125 s on 16 vCPUs (AMD EPYC).", "r²SCAN+rVV10 potentials and edges of a bulk crystal in our DFT code (3 atoms): 9 s on 16 vCPUs (Intel Xeon).", "HSE06 band edges of a bulk crystal in our DFT code (3 atoms): 5 s on 16 vCPUs (AMD EPYC).", "r²SCAN+rVV10 relaxation of a slab in our DFT code, 2 runs (24 to 90 atoms): 86 to 895 s each on 16 vCPUs (AMD EPYC, Intel Xeon).", "r²SCAN+rVV10 single point of a slab in our DFT code, 2 runs (24 to 90 atoms): 147 to 904 s each on 16 vCPUs (AMD EPYC).", "r²SCAN+rVV10 relaxation of a slab in our DFT code (66 atoms): 74 s on 16 vCPUs (Intel Xeon).", "r²SCAN+rVV10 single point of a slab in our DFT code (66 atoms): 58 s on 16 vCPUs (AMD EPYC)."]}